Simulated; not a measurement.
{"what": "Reduction of W(VI) with 1 × chloride, at a net charge of −2, to W(V), with no proton", "ligand": {"name": "chloride", "as_a_neutral_molecule": "HCl", "SMILES_without_its_movable_protons,_and_with_its_donors_numbered": "[Cl-:1]"}, "about": "An equilibrium in water at 25 °C and infinite dilution, of the sort that decides what wet etches, cleans and polishes dissolve and keep in solution. A complex here has one central atom, and is given in its lowest form found, with whatever number of bound waters that has. Ions and ligands are crossed to fill series, so many of these species would really precipitate, polymerise or react further, or form too slowly to be seen, and none of that is considered.", "series": ["Reduction of M(VI) with 1 × chloride, at a net charge of −2, to M(V), with no proton", "Reduction of W(VI) with 1 × L, at a net charge of −2, to W(V), with no proton", "Reduction of W(VI) with n × chloride, at a net charge of −2, to W(V), with no proton", "Reduction of W(VI) with 1 × chloride, at a net charge of q, to W(V), with no proton"], "method": "The learned potential OrbMol-v2, with a cheap continuum and corrections from DFT, searched the number of bound waters, the donors, the protons' places, the shape and the conformation. The lowest forms were then relaxed in B3LYP-D4 by PySCF, in C-PCM water with SMD's radii, with def2-SVP on H to F, def2-TZVP on heavier atoms (less the main groups' f functions), and diffuse functions on N, chalcogens and halogens.", "no_result": "No stable form of W(V) with 1 × chloride, at a net charge of −3, was found. As DFT relaxed it: in 13 attempts, a ligand came off the centre. That doesn't show that there is none.", "run_times": ["a search by a learned potential (OrbMol-v2, with a cheap continuum), with single points by B3LYP-D4 in C-PCM water in PySCF, 2 runs (3 to 13 atoms): 18 to 124 s each on 8 vCPUs (AMD EPYC).", "relaxation of the likeliest forms by B3LYP-D4 in C-PCM water, in PySCF, 5 runs (10 to 13 atoms): 45 to 368 s each on 8 vCPUs (AMD EPYC).", "a search by a learned potential (OrbMol-v2, with a cheap continuum), with single points and forces by B3LYP-D4 in C-PCM water in PySCF, 2 runs (13 atoms): 114 to 206 s each on 8 vCPUs (AMD EPYC, Intel Xeon).", "a search by a learned potential (OrbMol-v2, with a cheap continuum and a closed-shell stand-in for the centre), with single points by B3LYP-D4 in C-PCM water in PySCF (13 atoms): 92 s on 8 vCPUs (AMD EPYC).", "a search by a learned potential (OrbMol-v2, with a cheap continuum and a closed-shell stand-in for the centre), with single points and forces by B3LYP-D4 in C-PCM water in PySCF, 2 runs (13 atoms): 140 to 195 s each on 8 vCPUs (AMD EPYC, Intel Xeon).", "relaxation of the likeliest forms by B3LYP-D4 in C-PCM water, in PySCF (3 atoms): 17 s on 4 vCPUs (AMD EPYC).", "vibrations by B3LYP-D4 in C-PCM water, in PySCF, 4 runs (2 to 10 atoms): 5 to 274 s each on 4 vCPUs (AMD EPYC).", "def2-TZVPD single points in PySCF, in four functionals in SMD water, and in ωB97M-V also in C-PCM and a vacuum, 4 runs (2 to 10 atoms): 5 to 242 s each on 4 vCPUs (AMD EPYC).", "a search for forms with more bound waters by a learned potential (OrbMol-v2, with a cheap continuum), with single points by B3LYP-D4 in C-PCM water in PySCF (13 atoms): 32 s on 8 vCPUs (AMD EPYC).", "a search of outer waters by a learned potential (OrbMol-v2, with a cheap continuum) (46 atoms): 826 s on 32 vCPUs (AMD EPYC).", "relaxation with outer waters by B3LYP-D4 in C-PCM water, in PySCF, 2 runs (46 atoms): 1,248 to 1,615 s each on 16 vCPUs (AMD EPYC).", "a search of outer waters by a learned potential (OrbMol-v2, with a cheap continuum), with a closed-shell stand-in for the centre (46 atoms): 1,397 s on 32 vCPUs (AMD EPYC).", "relaxation by B3LYP-D4 in C-PCM water, in PySCF (2 atoms): 17 s on 4 vCPUs (AMD EPYC)."]}